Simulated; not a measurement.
{"formula": "Ba2LaNbO6", "space_group": "I4/m", "property": "phonon spectrum", "method": {"name": "harmonic phonons by finite displacements in r²SCAN", "program": "Our DFT code for the forces and phonopy 4.13 for the interpolation, with our own scripts for the force constants and sums", "known_error": "In our tests of r²SCAN, 11 of 136 crystals with a measured structure had an imaginary mode, and in 7 crystals whose lowest mode was at 20i to 73i cm⁻¹, VASP's lay within 9 cm⁻¹ of it."}, "notes": ["The force constants are from frozen waves at 4 distinct wavevectors, on a superlattice that is at least 12 Å across.", "The LO–TO splitting is from Born charges and ε∞ found by perturbation theory in our DFT code with r²SCAN.", "The zone's boundary is listed only where a wave doubles the cell.", "The dispersion's lines are in the reciprocal axes of the conventional cell, and run from Γ up to the wave that doubles the primitive cell. A point with * is interpolated, which is least sure for the lowest branches, and can make a real mode imaginary. At ζ = 0 the longitudinal modes have their shift for that direction. A mode with * that lies below the lowest calculated one may be the interpolation's own error.", "A negative frequency is an imaginary one.", "Wavevectors q are in the reciprocal axes of the conventional cell.", "The remaining notes are on the crystal's structure and ground state.", "In a wide-gap oxide of Ti, V, Nb, Ta, Mo or W, the gap in r²SCAN is typically 0 to 15% below the measured edge of absorption, by our tests."], "caution": "Some of these results are doubtful; see the notes after them.", "structure": {"cell": {"a": 6.075, "c": 8.765}, "sites": [["Ba", "4d", 0, 0.5, 0.25], ["La", "2a", 0, 0, 0], ["Nb", "2b", 0, 0, 0.5], ["O", "4e", 0, 0, 0.271], ["O", "8h", 0.2201, 0.326, 0]], "relaxed_in": "r²SCAN", "starting_structure": "a guess, made by putting other elements into another crystal's structure, and relaxing or resizing it with learned potentials"}, "values": {"has_imaginary_modes": true, "most_imaginary_frequency_cm-1": -44, "most_imaginary_at": "Γ", "highest_frequency_cm-1": 768, "optical_frequencies_at_gamma_cm-1": [-44, -44, 87, 87, 102, 102, 105, 121, 139, 139, 159, 189, 189, 205, 218, 288, 292, 292, 357, 357, 378, 447, 447, 464, 495, 497, 768], "frequencies_at_zone_boundary_cm-1": {"q = (1/2, 1/2, 0)": [28, 62, 63, 75, 77, 93, 102, 103, 104, 112, 147, 167, 168, 172, 187, 195, 205, 231, 319, 325, 332, 348, 398, 401, 439, 454, 461, 499, 653, 752], "q = (0, 0, 1)": [40, 40, 66, 66, 73, 96, 96, 111, 125, 131, 131, 163, 163, 180, 196, 209, 211, 211, 315, 315, 324, 324, 409, 413, 440, 440, 451, 505, 665, 747], "q = (1/2, 0, 1/2)": [44, 53, 64, 71, 74, 78, 101, 113, 122, 129, 145, 164, 169, 184, 192, 196, 226, 232, 293, 301, 336, 350, 392, 394, 465, 472, 482, 488, 692, 746]}, "dispersion_cm-1": {"(ζ, 0, 0)": {"ζ = 0": [-44, -44, 0, 0, 0, 87, 102, 102, 105, 113, 121, 139, 159, 175, 189, 205, 218, 230, 288, 292, 357, 357, 363, 378, 447, 464, 495, 497, 657, 768], "ζ = 1/2*": [44, 49, 64, 66, 78, 84, 114, 117, 118, 123, 133, 156, 164, 187, 196, 213, 219, 230, 291, 303, 340, 350, 392, 393, 465, 468, 475, 490, 681, 758], "ζ = 1": [40, 40, 66, 66, 73, 96, 96, 111, 125, 131, 131, 163, 163, 180, 196, 209, 211, 211, 315, 315, 324, 324, 409, 413, 440, 440, 451, 505, 665, 747]}, "(ζ, ζ, 0)": {"ζ = 0": [-44, -44, 0, 0, 0, 87, 102, 102, 105, 113, 121, 139, 159, 175, 189, 205, 218, 230, 288, 292, 357, 357, 363, 378, 447, 464, 495, 497, 657, 768], "ζ = 1/12*": [-44, -27, 20, 28, 37, 89, 100, 101, 103, 115, 122, 140, 161, 175, 187, 209, 218, 227, 289, 293, 355, 360, 365, 377, 448, 465, 493, 498, 659, 767], "ζ = 1/4*": [-36, 50, 59, 80, 83, 93, 93, 101, 107, 121, 124, 145, 170, 171, 190, 203, 214, 223, 298, 305, 346, 367, 380, 382, 453, 465, 474, 504, 666, 763], "ζ = 1/2": [28, 62, 63, 75, 77, 93, 102, 103, 104, 112, 147, 167, 168, 172, 187, 195, 205, 231, 319, 325, 332, 348, 398, 401, 439, 454, 461, 499, 653, 752]}, "(0, 0, ζ)": {"ζ = 0": [-44, -44, 0, 0, 0, 87, 87, 102, 102, 105, 128, 139, 139, 189, 189, 205, 218, 240, 292, 292, 357, 357, 370, 378, 447, 447, 495, 497, 672, 768], "ζ = 1/2*": [20, 20, 62, 62, 91, 95, 95, 97, 101, 101, 149, 149, 150, 185, 195, 204, 204, 211, 298, 298, 346, 346, 388, 395, 444, 444, 480, 500, 676, 751], "ζ = 1": [40, 40, 66, 66, 73, 96, 96, 111, 125, 131, 131, 163, 163, 180, 196, 209, 211, 211, 315, 315, 324, 324, 409, 413, 440, 440, 451, 505, 665, 747]}}, "density_of_states": {"bin_width_cm-1": 40, "percent_of_modes": [1, 15, 12, 12, 9, 10, 0, 6, 7, 6, 1, 9, 5, 0, 0, 0, 2, 1, 3, 0], "percent_imaginary": 0.5}, "mean_frequency_cm-1": null, "zero_point_energy_meV_per_atom": null, "vibrational_entropy_J_per_K_mol_atoms": null, "isochoric_heat_capacity_J_per_K_mol_atoms": null}, "ground_state": {"method": "r²SCAN", "program": "our DFT code", "energy_above_hull_meV_per_atom": 0, "magnetic_order": "none"}, "notes_on_the_results": {"notes": ["There are imaginary modes at 1 of the 4 wavevectors that were calculated. The lowest calculated mode is 44i cm⁻¹ at Γ. It has 86% of its kinetic energy on O and 14% on Ba. O moves furthest. So the crystal would distort at 0 K, unless zero-point motion prevents it. Heat can make such a structure stable, which harmonic phonons can't show.", "The optical frequencies at Γ are without the shift of the longitudinal modes, which takes none above the highest.", "The sums over the modes don't count as values, since they need every mode to be real. With every imaginary mode, which is 0.5% of all, taken as a real one of the same size, the sums over the zone give a mean frequency of 257 cm⁻¹, a zero-point energy of 47.7 meV per atom, and at 298 K an entropy of 28.7 and a heat capacity of 21.3 J/(K·mol of atoms). The lowest gap in the spectrum runs from 240 to 285 cm⁻¹."]}, "run_times": {"this_property": ["Our DFT code, r²SCAN single point, 47 runs: from 10 s (10 atoms, 4×4×4 k-mesh) to 27 s (20 atoms, 32 k-points) on 4 vCPUs (AMD EPYC), summing to 16 min.", "Our DFT code, r²SCAN DFPT permittivity and Born charges with their ground state (10 atoms, 4×4×4 k-mesh, further k-points of its own for the field's response): 12 s on 16 vCPUs (AMD EPYC).", "phonopy, phonon spectrum and thermal properties from given force constants (10 atoms): 6 s on 4 vCPUs (AMD EPYC).", "phonopy, phonon density of states from given force constants (10 atoms): 3 s on 4 vCPUs (AMD EPYC).", "phonopy, phonon dispersion from given force constants (10 atoms): 2 s on 4 vCPUs (AMD EPYC).", "Together these used 69 vCPU-minutes."]}}